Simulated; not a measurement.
{"title": "Diffusion of Mo through WSi₂, as an interstitial", "series": ["Guests in WSi₂, between the sites", "Mo in silicides, between the sites"], "method": "Plane-wave PAW DFT in our DFT code, in a neutral periodic cell of the ideal crystal, of fixed size, at 0 K, with no zero-point energy or spin–orbit coupling. The learned potential PET-OMat-S 1.0 proposed starting structures, and gives none of the values. r²SCAN relaxed them with quicker settings: a 2×2×2 k-mesh, a smearing of 0.2 eV, coarser grids, larger cores for a host's late metals, and plane waves that fade out around 390 eV. r²SCAN's energies are single points at those structures, on a 5×5×5 mesh (interpolated from a coarser one) with that cutoff at 450 eV and a search for lower electronic and magnetic states, and are extrapolated from a smearing of 0.1 eV to none. PBEsol, RPBE and optB86b-vdW gave single points on the coarse mesh, with spin only where r²SCAN has moments and with those structures stretched to each one's own lattice, and take r²SCAN's correction for the mesh.", "search": "The potential found 11 forms and tried 75 paths between them. r²SCAN then made 20 relaxations, screened the saddles that could matter by single points, and made 15 climbing-image elastic bands, from bent starts. No saddle's vibrations were calculated. The search lets the guest push out a host atom that stays near, but adds no other defect to the ideal crystal. This is diffusion through the perfect lattice, while in a real film grain boundaries are often much faster.", "definitions": "The migration barrier is the highest saddle of the lowest path found on which the guest can travel without end, over the defect's lowest form. The highest saddle over the guest's own element is the solution energy plus the barrier. The guest comes from body-centred cubic Mo. A relaxation volume is by how much the defect would swell the crystal at a fixed shape (which the bulk modulus also assumes), and directions are on the conventional cell's three axes.", "known_errors": "Interstitials' barriers in compounds haven't been checked against measurements. In tests, a final mesh 1.6 times as dense moved 9 barriers by 0.01 eV on average (0.4% of their size, and 0.03 eV at most), and 21 vacancies' formation energies by 0.03 eV on average (1.4% of their size, and 0.13 eV at most). Cells of twice the size moved 14 barriers by 0.09 eV on average (3.0% of their size, and 0.39 eV at most), and 12 vacancies' formation energies by 0.07 eV on average (2.3% of their size, and 0.29 eV at most). VASP in our DFT code's place moved 7 barriers by 0.01 eV on average (0.3% of their size, and 0.02 eV at most), and 4 vacancies' formation energies by 0.01 eV on average (0.3% of their size, and 0.02 eV at most). The search can miss a lower path or form. Of 53 routes that a test searched again, twice as hard and with other potentials, 4 ended with a saddle or a resting form over 0.1 eV lower, and 2 with one that much higher, by up to 23% of the barrier. ", "host": {"name": "WSi₂", "structure": "tetragonal MoSi₂ type", "space_group": "I4/mmm (139)", "r²SCAN lattice constants, Å": [3.212, 3.212, 7.804], "r²SCAN bulk modulus, GPa": 234, "supercell": "192 sites, at least 15.03 Å from their images", "formation energy, eV per atom": {"r²SCAN": -0.31, "PBEsol": -0.45, "RPBE": -0.3, "optB86b-vdW": -0.31}, "r²SCAN mean Bader charges, e": {"W": 0.09, "Si": -0.05}, "r²SCAN chemical potentials, in eV from the pure elements'": {"W-rich": {"W": 0.0, "Si": -0.47}, "Si-rich": {"W": -0.93, "Si": 0.0}}}, "values": {"migration barrier, eV": {"r²SCAN": 1.51, "PBEsol": 1.32, "RPBE": 1.38, "optB86b-vdW": 1.37}, "solution energy, eV": {"r²SCAN": 8.2, "PBEsol": 8.11, "RPBE": 7.64, "optB86b-vdW": 7.7}, "highest saddle over the guest's own element, eV": {"r²SCAN": 9.71, "PBEsol": 9.44, "RPBE": 9.02, "optB86b-vdW": 9.07}, "directions": "That barrier is for travel within the (0 0 1) plane or any equivalent.", "migration barrier in all three dimensions (an upper bound), eV": {"r²SCAN": 2.69, "PBEsol": 2.34, "RPBE": 2.28, "optB86b-vdW": 2.31}, "agreement": "r²SCAN, PBEsol, RPBE and optB86b-vdW put the migration barrier from 1.32 to 1.51 eV, a spread of 13% of r²SCAN's value."}, "rates": {"about": "Each is log₁₀ of a rate in s⁻¹, as ν exp(−E/kT) with that functional's energy. ν is 7.3 THz, the frequency in a sine-shaped well of the limiting hop's r²SCAN height, length and mass. That leaves out the entropy and the number of equivalent hops, which can add two or more decades, and an error of 0.1 eV is 0.75 decades at 400 °C.", "one interstitial's passages over the highest saddle": {"100 °C": {"r²SCAN": -7.5, "PBEsol": -5.0, "RPBE": -5.8, "optB86b-vdW": -5.7}, "400 °C": {"r²SCAN": 1.6, "PBEsol": 3.0, "RPBE": 2.5, "optB86b-vdW": 2.6}, "800 °C": {"r²SCAN": 5.8, "PBEsol": 6.7, "RPBE": 6.4, "optB86b-vdW": 6.4}}}, "the lowest form, in r²SCAN": {"form": "The guest lies off the sites, 0.96 Å from the nearest. Empty or shared site: Si (1.0 Å from the guest). An atom of Si (2.3 Å from the guest) lies off the sites, 2.18 Å from an atom of Si.", "guest's nearest atoms' distances, Å": {"Si": [2.35, 2.35, 2.35, 2.39, 2.76], "W": [2.49, 2.49, 2.83]}, "guest's moment, μB": 0.0, "relaxation volume, Å³": 27.7, "atoms around the guest (x y z from it, Å)": "Si 0.00 -2.30 0.50; Si 1.84 0.65 1.31; Si -1.84 0.65 1.31; Si 0.00 2.39 -0.17; W 1.84 0.75 -1.50; W -1.84 0.75 -1.50; Si 0.00 -0.89 -2.61; W 0.00 -1.03 2.63; W 0.00 2.18 2.46; W 1.64 -2.55 -1.34; W -1.64 -2.55 -1.34; Si -3.28 -0.93 -0.12; Si 3.28 -0.93 -0.12"}, "the highest saddle, in r²SCAN": {"on a hop in which": "an atom of Si moves 1.19 Å and the guest moves 1.0 Å", "guest's nearest atoms' distances, Å": {"Si": [2.11, 2.12, 2.59, 2.61, 2.67, 2.7], "W": [2.48, 2.53]}, "guest's Bader charge, e": -0.81, "guest's Bader volume, Å³": 15.2, "guest's moment, μB": 0.0, "relaxation volume, Å³": 28.6, "atoms around the guest (x y z from it, Å)": "Si -1.41 1.32 -0.87; Si 1.23 -1.61 0.62; W -0.99 0.93 2.07; W 0.90 -0.97 -2.15; Si 0.72 2.40 0.64; Si 2.40 0.72 -0.73; Si -2.46 -0.79 0.64; Si -0.84 -2.46 -0.75; W 2.35 0.69 1.90; W 0.69 2.36 -2.01; W -0.79 -2.44 1.90; W -2.42 -0.77 -2.00; Si 0.74 -0.82 3.18; Si -0.82 0.74 -3.32"}, "path": {"about": "Energies here are r²SCAN's with the quicker settings, over form A, which is the lowest with the final ones. These hops can be repeated without end, and each round advances the guest by 1.61 Å along [1 0 0] on average.", "forms": {"A": {"energy, eV": 0.0, "form": "The guest lies off the sites, 0.96 Å from the nearest. Empty or shared site: Si (1.0 Å from the guest). An atom of Si (2.3 Å from the guest) lies off the sites, 2.18 Å from an atom of Si."}, "B": {"energy, eV": 1.48, "form": "The guest lies off the sites, 1.31 Å from the nearest. Empty or shared sites: Si (1.3 Å from the guest), Si (1.3 Å from the guest). An atom of Si lies off the sites, 2.11 Å from the guest. An atom of Si lies off the sites, 2.11 Å from the guest."}}, "hops": [{"from": "A", "to": "B", "in which": "an atom of Si moves 1.19 Å and the guest moves 1.0 Å", "top, eV": 1.5}, {"from": "B", "to": "A", "in which": "an atom of Si moves 1.19 Å and the guest moves 1.0 Å", "top, eV": 1.5}]}, "run_times": ["r²SCAN relaxation of the perfect supercell, in our DFT code (192 atoms): 130 s on 16 vCPUs (AMD EPYC).", "r²SCAN single points at the full cutoff, on the fine mesh with a search for lower electronic states, and on the coarse mesh, in our DFT code, 5 runs (192 to 193 atoms): 738 to 3,414 s each on 32 vCPUs (AMD EPYC, AMD EPYC 9755, Intel Xeon).", "single points in PBEsol, RPBE, optB86b-vdW, in our DFT code, 2 runs (192 to 193 atoms): 273 to 1,586 s each on 8 vCPUs (AMD EPYC, Intel Xeon).", "relaxations of a reference crystal or molecule in each functional, in our DFT code, 8 runs (1 to 8 atoms): 5 to 49 s each on 8 vCPUs (AMD EPYC).", "a search for forms and paths with the learned potential PET-OMat-S 1.0, which only proposes structures, 2 runs (193 atoms): 1,609 to 1,781 s each on 8 vCPUs (AMD EPYC).", "a stretch of the search for the lowest path, which is many r²SCAN relaxations and elastic bands, in our DFT code, 9 runs (193 atoms): 3 to 18,457 s each on 16 vCPUs (AMD EPYC, Intel Xeon)."]}